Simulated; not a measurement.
{"series": "Thermal ALD from Ru(C6H6)(chd) and Al(CH3)2Cl and then H2", "what_changes": "the film or its face", "about": "These values are gathered from the members' own records, and the series may have further members that aren't given here. A pair of members is compared in the methods that have both. The methods disagree on it if two put it in opposite orders, each by more than any stated margin, and it's otherwise too close to tell if one is within that margin. Signs are counted likewise. A percentage is null where the mean size is within the margin. Agreement between methods doesn't show that they're right.", "quantities": [{"quantity": "the lowest temperature at which one dose of the precursor by itself leaves a C atom a nm² in broken ligands, in K", "methods_and_checks": ["Our own mean-field simulations of thermal ALD on one face of the film, every 25 °C from 50 to 650 °C, with rate constants from plane-wave DFT: rev-vdW-DF2's structures and vibrations, and each functional's single points. Doses are 10 Pa of the precursor for 2 s and 100 Pa of each co-reactant for 10 s. optB88-vdW is close kin to rev-vdW-DF2, and RPBE has no dispersion, which can give a molecule a false barrier to landing. The model has only the film's own surface and buries free carbon only where a quantity says so, so it can miss the decomposition that ends a real window. It assumes that by-products never return, so that an uphill cycle can run, that a dose of Si or B limits itself, and that just one layer of a compound film can react in a cycle, and mixes freely. It also assumes that H and a co-reactant's own species don't crowd the precursor's, though in DFT's layers they do. Many windows rest on that, so a note gives rev-vdW-DF2's value with shared crowding where it differs. Each cycle has its own list of steps, whose choice can change a carbon-bearing precursor's growth hundreds of times, and decide whether there is any. A full layer can jam, since a step's products need their whole size in it, which can give a false lack of growth. Growth can be very sensitive to those sizes: making one residue 7% smaller cut one cycle's a hundredfold, and giving fragments that differ only in H their own sizes, in place of one, moved some onsets by over 200 K, in several functionals alike. Growth counts as the film's where it's near its composition, the precursor doesn't go on depositing with its residues, and no one foreign solid stays favoured, with over one atom a nm² of its foreign elements on the face, through all the doses (in unlimited growth, the precursor's) of the last cycle, or of most of the last ones where they swing. One usually is after some dose, so a real film may be impure. Growth doesn't count as self-limited where a longer dose of the precursor, or of a co-reactant with Al or Zn, was found to raise the deposit steeply, to several layers. All four functionals put every checked deposition from a halide, a carbonyl or RuO4 too far uphill, by about half of its enthalpy's mean size, so a lack of growth, or etching, may be false even where they agree. This model missed our pass mark against published processes (70% of each outcome right, and temperatures within 50 K, better than guessing their median and 75% in order). So did an earlier version, whose cases guided its changes. It ran at its own doses, on flat faces, and is fitted to no case, but wasn't built blind to any. Growth counted, self-limited or not, at any temperature that the paper tried, unless one foreign solid stayed favoured. The figures are rev-vdW-DF2's. Its new cases are too few for a pass. Of 6 processes that grew the metal, it grew it in 3, but all of those are just old cases with one more dose. In 6 that grew an oxide or a nitride, it grew no metal, but nothing else either. For 7 precursors, its temperatures of decomposition were a mean 219 K from the published ones (42% of the absolute temperature; +162 K with its sign), or 120 K (23%; +40 K) if their carbon can become graphite, against 85 K for guessing their median. Many of the published ones are only upper bounds, and one is disputed. On the old cases, which are no test of the changes, it grew the metal in 19 of the 24 that did (RPBE in 4, and rev-vdW-DF2 in 2 if every adsorbate crowds every other), and wrongly in 3 of the 11 that didn't. It was off by 78 K (16%; +58 K) in 18 lowest reported temperatures of growth, against 47 K for guessing, and by 267 K (50%; +255 K) in 8 of decomposition, or 126 K (24%; +37 K) with graphite, against 86 K. Temperatures outside 50 to 650 °C count as those ends, and without graphite 9 of the 15 precursors didn't decompose below 650 °C. Most of the processes that grew the metal burn the ligands of Ru, Rh or Ir, and none confirms the model's growth from a chloride, or of a silicide or an aluminide. The model also missed our pass mark on published processes for Co, Cu, Ni, Pt, W and four nitrides, with no silicide or aluminide among them. They were listed beforehand, but the model was then changed after runs on closely related cycles, and a few weren't calculated. In rev-vdW-DF2 it grew the metal in 13 of 15 that did (7 if every adsorbate crowds every other, and 4 in RPBE), though two of those were only a Cu precursor's own decomposition. The count stayed at 13 until more of nitrogen's steps were added, which made it 14, but that came after these results had been seen, so the gain is no test. It grew the metal in just 2 of 12 more that had been set aside as poorer tests. It grew a conducting nitride in 2 of 10 that did, and only from 450 °C. Of 28 that gave an oxide, another nitride or nothing, it wrongly grew the conductor in 11 (4 with that crowding), and nothing in 14. With O₂ or O₃ as the only co-reactant, all 12 processes of Co, Cu, Ni and W really gave oxides, but it gave the metal in 7. It was off by a mean 122 K (23% of the absolute temperature; +89 K with its sign) in 11 lowest reported temperatures of growth, most of all on the nitrides, against 79 K for guessing their median. In 11 temperatures of decomposition, many only bounds and none on Cu or Ni, it was off by 264 K (51%; +264 K), or 135 K (26%; +84 K) with graphite, against 66 K. Those figures count as 650 °C the 2 that didn't grow below that, and the 7 that didn't decompose (1 with graphite)."], "members": [{"member": "RuAl(100)", "note": "None up to 923 K in RPBE. Perhaps lower in rev-vdW-DF2 and optB88-vdW. Any metal from the precursor by itself grows at this compound face's rates, though it would soon cover the face, so such growth may be false. The precursor's carbon has no sink in the model's main runs, so any that stays shuts the face, and limits the growth by assumption. A lack of deposition by the precursor alone, or a window's upper end, is therefore no sign that it's stable. In the other limit, if its carbon can also become graphite with no barrier, which may be too easy, the precursor alone first goes on depositing at 475 °C in rev-vdW-DF2. Only bare C atoms and chains become graphite, so any other fragments can jam the face, and delay that by over 100 K.", "rev-vdW-DF2": 323.0, "r²SCAN+rVV10": 848.0, "optB88-vdW": 323.0}, {"member": "RuAl(110)", "note": "None up to 923 K in RPBE. Perhaps lower in rev-vdW-DF2, r²SCAN+rVV10 and optB88-vdW. The precursor's carbon has no sink in the model's main runs, so any that stays shuts the face, and limits the growth by assumption. A lack of deposition by the precursor alone, or a window's upper end, is therefore no sign that it's stable. In the other limit, if its carbon can also become graphite with no barrier, which may be too easy, the precursor alone first goes on depositing at 250 °C in rev-vdW-DF2. Only bare C atoms and chains become graphite, so any other fragments can jam the face, and delay that by over 100 K.", "rev-vdW-DF2": 323.0, "r²SCAN+rVV10": 323.0, "optB88-vdW": 323.0}], "agreement": {"margin": 25.0, "all methods": {"on_each_member's_sign": {"agree": 2, "disagree": 0}, "on_each_pair's_order": {"agree": 0, "disagree": 0, "too_close_to_tell": 1}}, "r²SCAN+rVV10 against rev-vdW-DF2": {"on_each_member's_sign": {"agree": 2, "disagree": 0}, "on_each_pair's_order": {"agree": 0, "disagree": 0, "too_close_to_tell": 1}, "mean_difference": 262.0, "mean_absolute_difference_as_percent_of_the_mean_size": 81.3, "mean_absolute_difference_in_changes_between_members_as_percent_of_their_mean_size": null}, "optB88-vdW against rev-vdW-DF2": {"on_each_member's_sign": {"agree": 2, "disagree": 0}, "on_each_pair's_order": {"agree": 0, "disagree": 0, "too_close_to_tell": 1}, "mean_difference": 0.0, "mean_absolute_difference_as_percent_of_the_mean_size": 0.0, "mean_absolute_difference_in_changes_between_members_as_percent_of_their_mean_size": null}}}, {"quantity": "the lowest temperature at which the precursor by itself goes on depositing if its carbon can also become graphite with no barrier, in K", "methods_and_checks": ["Our own mean-field simulations of thermal ALD on one face of the film, every 25 °C from 50 to 650 °C, with rate constants from plane-wave DFT: rev-vdW-DF2's structures and vibrations, and each functional's single points. Doses are 10 Pa of the precursor for 2 s and 100 Pa of each co-reactant for 10 s. optB88-vdW is close kin to rev-vdW-DF2, and RPBE has no dispersion, which can give a molecule a false barrier to landing. The model has only the film's own surface and buries free carbon only where a quantity says so, so it can miss the decomposition that ends a real window. It assumes that by-products never return, so that an uphill cycle can run, that a dose of Si or B limits itself, and that just one layer of a compound film can react in a cycle, and mixes freely. It also assumes that H and a co-reactant's own species don't crowd the precursor's, though in DFT's layers they do. Many windows rest on that, so a note gives rev-vdW-DF2's value with shared crowding where it differs. Each cycle has its own list of steps, whose choice can change a carbon-bearing precursor's growth hundreds of times, and decide whether there is any. A full layer can jam, since a step's products need their whole size in it, which can give a false lack of growth. Growth can be very sensitive to those sizes: making one residue 7% smaller cut one cycle's a hundredfold, and giving fragments that differ only in H their own sizes, in place of one, moved some onsets by over 200 K, in several functionals alike. Growth counts as the film's where it's near its composition, the precursor doesn't go on depositing with its residues, and no one foreign solid stays favoured, with over one atom a nm² of its foreign elements on the face, through all the doses (in unlimited growth, the precursor's) of the last cycle, or of most of the last ones where they swing. One usually is after some dose, so a real film may be impure. Growth doesn't count as self-limited where a longer dose of the precursor, or of a co-reactant with Al or Zn, was found to raise the deposit steeply, to several layers. All four functionals put every checked deposition from a halide, a carbonyl or RuO4 too far uphill, by about half of its enthalpy's mean size, so a lack of growth, or etching, may be false even where they agree. This model missed our pass mark against published processes (70% of each outcome right, and temperatures within 50 K, better than guessing their median and 75% in order). So did an earlier version, whose cases guided its changes. It ran at its own doses, on flat faces, and is fitted to no case, but wasn't built blind to any. Growth counted, self-limited or not, at any temperature that the paper tried, unless one foreign solid stayed favoured. The figures are rev-vdW-DF2's. Its new cases are too few for a pass. Of 6 processes that grew the metal, it grew it in 3, but all of those are just old cases with one more dose. In 6 that grew an oxide or a nitride, it grew no metal, but nothing else either. For 7 precursors, its temperatures of decomposition were a mean 219 K from the published ones (42% of the absolute temperature; +162 K with its sign), or 120 K (23%; +40 K) if their carbon can become graphite, against 85 K for guessing their median. Many of the published ones are only upper bounds, and one is disputed. On the old cases, which are no test of the changes, it grew the metal in 19 of the 24 that did (RPBE in 4, and rev-vdW-DF2 in 2 if every adsorbate crowds every other), and wrongly in 3 of the 11 that didn't. It was off by 78 K (16%; +58 K) in 18 lowest reported temperatures of growth, against 47 K for guessing, and by 267 K (50%; +255 K) in 8 of decomposition, or 126 K (24%; +37 K) with graphite, against 86 K. Temperatures outside 50 to 650 °C count as those ends, and without graphite 9 of the 15 precursors didn't decompose below 650 °C. Most of the processes that grew the metal burn the ligands of Ru, Rh or Ir, and none confirms the model's growth from a chloride, or of a silicide or an aluminide. The model also missed our pass mark on published processes for Co, Cu, Ni, Pt, W and four nitrides, with no silicide or aluminide among them. They were listed beforehand, but the model was then changed after runs on closely related cycles, and a few weren't calculated. In rev-vdW-DF2 it grew the metal in 13 of 15 that did (7 if every adsorbate crowds every other, and 4 in RPBE), though two of those were only a Cu precursor's own decomposition. The count stayed at 13 until more of nitrogen's steps were added, which made it 14, but that came after these results had been seen, so the gain is no test. It grew the metal in just 2 of 12 more that had been set aside as poorer tests. It grew a conducting nitride in 2 of 10 that did, and only from 450 °C. Of 28 that gave an oxide, another nitride or nothing, it wrongly grew the conductor in 11 (4 with that crowding), and nothing in 14. With O₂ or O₃ as the only co-reactant, all 12 processes of Co, Cu, Ni and W really gave oxides, but it gave the metal in 7. It was off by a mean 122 K (23% of the absolute temperature; +89 K with its sign) in 11 lowest reported temperatures of growth, most of all on the nitrides, against 79 K for guessing their median. In 11 temperatures of decomposition, many only bounds and none on Cu or Ni, it was off by 264 K (51%; +264 K), or 135 K (26%; +84 K) with graphite, against 66 K. Those figures count as 650 °C the 2 that didn't grow below that, and the 7 that didn't decompose (1 with graphite)."], "members": [{"member": "RuAl(100)", "note": "No temperature can be given in r²SCAN+rVV10 and RPBE. Any metal from the precursor by itself grows at this compound face's rates, though it would soon cover the face, so such growth may be false. The precursor's carbon has no sink in the model's main runs, so any that stays shuts the face, and limits the growth by assumption. A lack of deposition by the precursor alone, or a window's upper end, is therefore no sign that it's stable. In the other limit, if its carbon can also become graphite with no barrier, which may be too easy, the precursor alone first goes on depositing at 475 °C in rev-vdW-DF2. Only bare C atoms and chains become graphite, so any other fragments can jam the face, and delay that by over 100 K.", "rev-vdW-DF2": 748.0, "optB88-vdW": 723.0}, {"member": "RuAl(110)", "note": "No temperature can be given in RPBE. With shared crowding, 598 K. The precursor's carbon has no sink in the model's main runs, so any that stays shuts the face, and limits the growth by assumption. A lack of deposition by the precursor alone, or a window's upper end, is therefore no sign that it's stable. In the other limit, if its carbon can also become graphite with no barrier, which may be too easy, the precursor alone first goes on depositing at 250 °C in rev-vdW-DF2. Only bare C atoms and chains become graphite, so any other fragments can jam the face, and delay that by over 100 K.", "rev-vdW-DF2": 523.0, "r²SCAN+rVV10": 473.0, "optB88-vdW": 573.0}], "agreement": {"margin": 25.0, "all methods": {"on_each_member's_sign": {"agree": 2, "disagree": 0}, "on_each_pair's_order": {"agree": 1, "disagree": 0}}, "optB88-vdW against rev-vdW-DF2": {"on_each_member's_sign": {"agree": 2, "disagree": 0}, "on_each_pair's_order": {"agree": 1, "disagree": 0}, "mean_difference": 12.5, "mean_absolute_difference_as_percent_of_the_mean_size": 5.9, "mean_absolute_difference_in_changes_between_members_as_percent_of_their_mean_size": 33.3}}}, {"quantity": "the width of the film's window of self-limited growth up to 400 °C, in K (25 for each temperature in it)", "methods_and_checks": ["Our own mean-field simulations of thermal ALD on one face of the film, every 25 °C from 50 to 650 °C, with rate constants from plane-wave DFT: rev-vdW-DF2's structures and vibrations, and each functional's single points. Doses are 10 Pa of the precursor for 2 s and 100 Pa of each co-reactant for 10 s. optB88-vdW is close kin to rev-vdW-DF2, and RPBE has no dispersion, which can give a molecule a false barrier to landing. The model has only the film's own surface and buries free carbon only where a quantity says so, so it can miss the decomposition that ends a real window. It assumes that by-products never return, so that an uphill cycle can run, that a dose of Si or B limits itself, and that just one layer of a compound film can react in a cycle, and mixes freely. It also assumes that H and a co-reactant's own species don't crowd the precursor's, though in DFT's layers they do. Many windows rest on that, so a note gives rev-vdW-DF2's value with shared crowding where it differs. Each cycle has its own list of steps, whose choice can change a carbon-bearing precursor's growth hundreds of times, and decide whether there is any. A full layer can jam, since a step's products need their whole size in it, which can give a false lack of growth. Growth can be very sensitive to those sizes: making one residue 7% smaller cut one cycle's a hundredfold, and giving fragments that differ only in H their own sizes, in place of one, moved some onsets by over 200 K, in several functionals alike. Growth counts as the film's where it's near its composition, the precursor doesn't go on depositing with its residues, and no one foreign solid stays favoured, with over one atom a nm² of its foreign elements on the face, through all the doses (in unlimited growth, the precursor's) of the last cycle, or of most of the last ones where they swing. One usually is after some dose, so a real film may be impure. Growth doesn't count as self-limited where a longer dose of the precursor, or of a co-reactant with Al or Zn, was found to raise the deposit steeply, to several layers. All four functionals put every checked deposition from a halide, a carbonyl or RuO4 too far uphill, by about half of its enthalpy's mean size, so a lack of growth, or etching, may be false even where they agree. This model missed our pass mark against published processes (70% of each outcome right, and temperatures within 50 K, better than guessing their median and 75% in order). So did an earlier version, whose cases guided its changes. It ran at its own doses, on flat faces, and is fitted to no case, but wasn't built blind to any. Growth counted, self-limited or not, at any temperature that the paper tried, unless one foreign solid stayed favoured. The figures are rev-vdW-DF2's. Its new cases are too few for a pass. Of 6 processes that grew the metal, it grew it in 3, but all of those are just old cases with one more dose. In 6 that grew an oxide or a nitride, it grew no metal, but nothing else either. For 7 precursors, its temperatures of decomposition were a mean 219 K from the published ones (42% of the absolute temperature; +162 K with its sign), or 120 K (23%; +40 K) if their carbon can become graphite, against 85 K for guessing their median. Many of the published ones are only upper bounds, and one is disputed. On the old cases, which are no test of the changes, it grew the metal in 19 of the 24 that did (RPBE in 4, and rev-vdW-DF2 in 2 if every adsorbate crowds every other), and wrongly in 3 of the 11 that didn't. It was off by 78 K (16%; +58 K) in 18 lowest reported temperatures of growth, against 47 K for guessing, and by 267 K (50%; +255 K) in 8 of decomposition, or 126 K (24%; +37 K) with graphite, against 86 K. Temperatures outside 50 to 650 °C count as those ends, and without graphite 9 of the 15 precursors didn't decompose below 650 °C. Most of the processes that grew the metal burn the ligands of Ru, Rh or Ir, and none confirms the model's growth from a chloride, or of a silicide or an aluminide. The model also missed our pass mark on published processes for Co, Cu, Ni, Pt, W and four nitrides, with no silicide or aluminide among them. They were listed beforehand, but the model was then changed after runs on closely related cycles, and a few weren't calculated. In rev-vdW-DF2 it grew the metal in 13 of 15 that did (7 if every adsorbate crowds every other, and 4 in RPBE), though two of those were only a Cu precursor's own decomposition. The count stayed at 13 until more of nitrogen's steps were added, which made it 14, but that came after these results had been seen, so the gain is no test. It grew the metal in just 2 of 12 more that had been set aside as poorer tests. It grew a conducting nitride in 2 of 10 that did, and only from 450 °C. Of 28 that gave an oxide, another nitride or nothing, it wrongly grew the conductor in 11 (4 with that crowding), and nothing in 14. With O₂ or O₃ as the only co-reactant, all 12 processes of Co, Cu, Ni and W really gave oxides, but it gave the metal in 7. It was off by a mean 122 K (23% of the absolute temperature; +89 K with its sign) in 11 lowest reported temperatures of growth, most of all on the nitrides, against 79 K for guessing their median. In 11 temperatures of decomposition, many only bounds and none on Cu or Ni, it was off by 264 K (51%; +264 K), or 135 K (26%; +84 K) with graphite, against 66 K. Those figures count as 650 °C the 2 that didn't grow below that, and the 7 that didn't decompose (1 with graphite)."], "members": [{"member": "RuAl(100)", "note": "Any metal from the precursor by itself grows at this compound face's rates, though it would soon cover the face, so such growth may be false. The precursor's carbon has no sink in the model's main runs, so any that stays shuts the face, and limits the growth by assumption. A lack of deposition by the precursor alone, or a window's upper end, is therefore no sign that it's stable. In the other limit, if its carbon can also become graphite with no barrier, which may be too easy, the precursor alone first goes on depositing at 475 °C in rev-vdW-DF2. Only bare C atoms and chains become graphite, so any other fragments can jam the face, and delay that by over 100 K.", "rev-vdW-DF2": 0.0, "r²SCAN+rVV10": 0.0, "optB88-vdW": 0.0, "RPBE": 0.0}, {"member": "RuAl(110)", "note": "The precursor's carbon has no sink in the model's main runs, so any that stays shuts the face, and limits the growth by assumption. A lack of deposition by the precursor alone, or a window's upper end, is therefore no sign that it's stable. In the other limit, if its carbon can also become graphite with no barrier, which may be too easy, the precursor alone first goes on depositing at 250 °C in rev-vdW-DF2. Only bare C atoms and chains become graphite, so any other fragments can jam the face, and delay that by over 100 K. At 325 °C in optB88-vdW, where no growth is given, Ru starts to deposit within 200 more cycles, though perhaps not as the pure film. A functional was run so long at one temperature at most, so growth may start late at others too. At 350 °C in optB88-vdW the cycles don't settle, but swing, and their mean is given. Such swings need the model's uniform layer, and may not be real.", "rev-vdW-DF2": 0.0, "r²SCAN+rVV10": 0.0, "optB88-vdW": 0.0, "RPBE": 0.0}], "agreement": {"margin": 25.0, "all methods but RPBE": {"on_each_member's_sign": {"agree": 0, "disagree": 0, "too_close_to_tell": 2}, "on_each_pair's_order": {"agree": 0, "disagree": 0, "too_close_to_tell": 1}}, "all methods": {"on_each_member's_sign": {"agree": 0, "disagree": 0, "too_close_to_tell": 2}, "on_each_pair's_order": {"agree": 0, "disagree": 0, "too_close_to_tell": 1}}, "r²SCAN+rVV10 against rev-vdW-DF2": {"on_each_member's_sign": {"agree": 0, "disagree": 0, "too_close_to_tell": 2}, "on_each_pair's_order": {"agree": 0, "disagree": 0, "too_close_to_tell": 1}, "mean_difference": 0.0, "mean_absolute_difference_as_percent_of_the_mean_size": null, "mean_absolute_difference_in_changes_between_members_as_percent_of_their_mean_size": null}, "optB88-vdW against rev-vdW-DF2": {"on_each_member's_sign": {"agree": 0, "disagree": 0, "too_close_to_tell": 2}, "on_each_pair's_order": {"agree": 0, "disagree": 0, "too_close_to_tell": 1}, "mean_difference": 0.0, "mean_absolute_difference_as_percent_of_the_mean_size": null, "mean_absolute_difference_in_changes_between_members_as_percent_of_their_mean_size": null}, "RPBE against rev-vdW-DF2": {"on_each_member's_sign": {"agree": 0, "disagree": 0, "too_close_to_tell": 2}, "on_each_pair's_order": {"agree": 0, "disagree": 0, "too_close_to_tell": 1}, "mean_difference": 0.0, "mean_absolute_difference_as_percent_of_the_mean_size": null, "mean_absolute_difference_in_changes_between_members_as_percent_of_their_mean_size": null}}}]}